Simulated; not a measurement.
{"material": "P6₃/mmc Pm(0001) on Imma Ca₃GeO(121)", "family": "metals on semiconductors and insulators", "design": {"substrate": "Ca3GeO", "film": "Pm", "fit": 1}, "method": "One abrupt interface between two stoichiometric slabs in vacuum, at 0 K, with the film strained to the substrate. Indices are on the axes of each space group's standard setting. Each crystal was relaxed beforehand in r²SCAN+rVV10 in VASP. The learned potential PET-MAD ranked its faces and endings, and with D3 chose the arrangement, and but for magnetic metals and some other magnets set the film's thinning and inner displacements and each slab's far face, which DFT holds as they are. r²SCAN+rVV10 in our DFT code (PAW, 480 eV, dipole correction) relaxed up to 6 Å on each side of the interface, and the same atoms of each slab alone, for up to three pairs of endings. The values are those of the pair with the highest work of separation less the cost of its two cuts, which is the potential's less what the bare slabs gain in DFT. Band edges are those of the unstrained bulk crystals in HSE06, plus any spin–orbit shift from r²SCAN in VASP, lined up by the atoms' potentials in each slab's middle, and followed to the interface along any field there.", "check_against_measurements": {"summary": "The barriers were compared with published measurements on 249 pairs, whatever face was measured and with a pair's two barriers related by its measured gap, and were 0.45 eV off for electrons and 0.53 for holes (root mean square), with the largest misses on wide gaps. Their differences between two substrates under one metal beat predicting none, though for electrons only narrowly without the gaps of over 5 eV, but those between two metals on one substrate didn't: they were 0.44 eV off against 0.38, though 70% of those measured at 0.2 eV or more had the right sign. The works were compared with those of 62 pairs, mostly from liquid drops on ceramics or glass and then raised by 28% (the median by which the solid metals' calculated surface energies exceed their liquids' measured surface tensions), and were 0.76 J/m² too high on average, most of all on nitrides, SiC and diamond, and their differences were worse than predicting none (1.04 against 0.54 J/m²). The dipole is unchecked. Where two metals' barriers were calculated to differ by 0.65 eV or more, the measured difference was typically a third of that, so a ranking of metals is the calculation's, and may not hold in real contacts. The 25 electron barriers that were calculated at 0.6 eV or less, with 1.5 eV or more for holes, were 0.5 eV too low on average. About a fifth of the library was added after this comparison: most of its magnets, ordered alloys and semimetals, every crystal of over 24 atoms, and those with Pr, Nd or a noble gas. Eleven electron barriers with those metals, seven of them Cr's, were then 0.77 eV off, or 0.43 without Cr on BN, which was 2.2 eV too low. Three more were stopped unfinished.", "properties": {"electron barrier": {"bar": "missed, with an error in a change of substrate of 0.63 eV, against a bar of 0.40 and 1.31 for predicting no change", "least_change_taken_as_resolved": "0.65 eV"}, "hole barrier": {"bar": "missed, with an error in a change of substrate of 0.80 eV, against a bar of 0.40 and 1.71 for predicting no change", "least_change_taken_as_resolved": "0.8 eV"}}, "failed": {"a barrier's change between two metals on one substrate": "an error of 0.44 eV, against a bar of 0.40 and 0.38 for predicting no change", "work of separation": "an error in a change of 1.04 J/m², against a bar of 0.45 and 0.54 for predicting no change"}}, "known_limit": "Against measurements of liquid metals on crystals with a gap, this method's works of separation did worse than predicting no change. They are those of ideal, clean faces, and can be many times the measured ones, above all on diamond, SiC and nitrides. Our DFT code often warns that a k-mesh, which is shifted off Γ, lacks the crystal's symmetry. For 107 bulk crystals with that warning, the HSE06 gaps were within 0.1 eV of VASP's. Its effect on the slabs is untested.", "warnings": ["The 4f electrons of Pm are held in the core, as for a trivalent atom, by pslibrary's PAW files with an added f projector that was set by agreement with VASP.", "Nothing tests how far the two crystals would react in time, or whether this interface could be grown. Other faces, endings or oxygen contents can give very different values."], "caution": "Some of these results are doubtful; see the notes after them.", "substrate": {"formula": "Ca3GeO", "space_group": "Imma", "lattice_lengths_A": [6.639, 9.387, 6.67], "face": "(121)", "cells_in_the_ending": 1, "outer_planes_before_relaxing": "Ca₂, Ca₂Ge₂O₂ at 1.5 Å (the cut goes through a plane of Ca₄, and leaves it partly filled, with Ca₂)", "on_the_relaxed_bare_face": "each element's outermost atom lies at a depth of 0.0 Å for Ca, 1.2 Å for O and 1.4 Å for Ge", "hse06_gap_eV": 0.61, "r2scan_rvv10_gap_without_spin_orbit_coupling_eV": 0.4, "spin_orbit_coupling_included": true, "bare_ionisation_energy_eV": 1.88, "bare_electron_affinity_eV": 1.27}, "film": {"formula": "Pm", "space_group": "P6_3/mmc", "lattice_lengths_A": [3.66, 3.66, 11.747], "face": "(0001)", "cells_in_the_ending": 1, "outer_planes_before_relaxing": "Pm, Pm at 2.9 Å", "note": "The lattice lengths are the unstrained crystal's, and the bare levels the strained film's.", "bare_work_function_eV": 3.39}, "fit": "11 cells of Pm(0001) on 2 of Ca₃GeO(121), with [5-4-10] along [10-1], in 125.1 Å² and 184 atoms; the film is strained by +2.1% and −4.0% in the plane and +1.5% along its normal", "values": {"electron_barrier_eV": 0.44, "hole_barrier_eV": 0.17, "work_of_separation_J_per_m2": 1.04, "shortest_distance_across_A": 2.48, "interface_dipole_eV": 1.67}, "standard_errors": {"work_of_separation_J_per_m2": 0.03, "electron_barrier_eV": 0.1, "hole_barrier_eV": 0.1, "interface_dipole_eV": 0.09, "shortest_distance_across_A": 0.06}, "definitions": {"electron_barrier_eV": "The substrate's conduction edge less the Fermi level.", "hole_barrier_eV": "The Fermi level less the substrate's valence edge.", "work_of_separation_J_per_m2": "The energy to part the interface into two relaxed slabs, with the film still strained.", "shortest_distance_across_A": "The shortest distance between an atom of the substrate and one of the film.", "interface_dipole_eV": "How far joining raises the film's levels against the substrate's, from where a common vacuum level puts them.", "standard_errors": "Rough allowances for tied endings, a field in a slab, charge in r²SCAN's bands or a semimetal's gap on the k-mesh. They aren't statistical, and leave out the method's own error."}, "search": ["the learned potential PET-MAD, with D3's dispersion, relaxed 32 placings of 2 pairs of endings, and has a work of separation of 1.18 J/m² for this one", "Ca₃GeO ends, before relaxing and in one cell of its face, in Ca₂, Ca₂Ge₂O₂ at 1.5 Å (the cut goes through a plane of Ca₄, and leaves it partly filled, with Ca₂)", "Pm ends, before relaxing and in one cell of its face, in Pm, Pm at 2.9 Å", "the potential has no spin, and was given La in place of Pm"], "other_endings": ["in the same DFT with Ca₃GeO ending in Ca₂, Ca₂Ge₂O₂ at 1.8 Å (the cut goes through a plane of Ca₄, and leaves it partly filled, with Ca₂), which ranks 0.02 J/m² behind: electron barrier 0.24 eV, hole barrier 0.36 eV, dipole +1.85 eV and work of separation 1.10 J/m², with a bare ionisation energy of 1.90 eV for Ca₃GeO and Pm–O nearest across (its joined cell's furthest atom, of Pm, moved 3.10 Å; less sure, for a field in a slab, a rearranged joined cell, the start of a reaction or of mixing and a slab that may have changed form)", "another pair of endings ties with the first, in this ranking or in the potential's alone, so its values could have come first"], "bonding": "shortest distance across 2.48 Å (Pm–O, the film's atom first); contacts within 1.17 times their covalent radii and 0.7 Å of both atoms' shortest: Pm–O 2.4 per nm² at 2.48–2.86 Å, Pm–Ge 1.6 per nm² at 3.26–3.39 Å, Pm–Ca 13.6 per nm² at 3.34–4.06 Å", "structure": {"cell_A": [[-0.031, 9.411, 0.0], [-13.292, 0.0, 0.0], [0.0, 0.0, 48.0]], "symbols": "Ca Ca Ca Ge O O Ge Ca Ca Ca Ca Ca Ca Ge O O Ge Ca Ca Ca Ca Ca Ca Ge O O Ge Ca Ca Ca Ca Ca Ca Ge O O Ge Ca Ca Ca Ca Ca Ca Ge O O Ge Ca Ca Ca Ca Ca Ca Ge O O Ge Ca Ca Ca Ca Ca Ca Ge O O Ge Ca Ca Ca Ca Ca Ca Ge O O Ge Ca Ca Ca Ca Ca Ca Ge O O Ge Ca Ca Ca Ca Ca Ca Ge O O Ge Ca Ca Ca Ca Ca Ca Ge O O Ge Ca Ca Ca Ca Ca Ca Ge O O Ge Ca Ca Ca Ca Ca Ca Ge O O Ge Ca Ca Ca Ca Ca Ca Ge O O Ge Ca Ca Ca Pm Pm Pm Pm Pm Pm Pm Pm Pm Pm Pm Pm Pm Pm Pm Pm Pm Pm Pm Pm Pm Pm Pm Pm Pm Pm Pm Pm Pm Pm Pm Pm Pm Pm Pm Pm Pm Pm Pm Pm Pm Pm Pm Pm", "substrate_atoms": 140, "positions_from_the_learned_potential_A": [[-2.27, 9.37, 7.32], [-4.35, 4.64, 7.32], [-0.07, 6.98, 8.47], [-3.28, 6.98, 8.69], [-6.33, 4.64, 8.51], [-6.94, 9.33, 8.51], [-3.31, 2.27, 8.67], [-6.54, 2.27, 8.54], [-1.73, 4.6, 9.94], [-4.88, 9.24, 9.94], [-5.09, 4.78, 10.43], [-1.52, 9.37, 10.43], [-3.43, 2.29, 11.75], [-6.61, 2.29, 11.85], [-3.34, 9.36, 11.88], [-3.27, 4.64, 11.88], [-6.63, 7.01, 11.86], [-3.18, 7.0, 11.94], [-5.12, 9.36, 13.36], [-1.49, 4.45, 13.36], [-1.77, 0.15, 13.65], [-4.82, 4.66, 13.65], [-0.13, 7.01, 15.02], [-3.31, 7.01, 15.16], [-6.63, 4.66, 15.17], [-6.64, 9.37, 15.17], [-3.3, 2.32, 15.17], [-6.47, 2.31, 15.31], [-1.79, 4.67, 16.68], [-4.84, 9.17, 16.68], [-5.11, 4.87, 16.97], [-1.52, 9.37, 16.97], [-3.45, 2.32, 18.34], [-6.62, 2.31, 18.48], [-3.33, 9.38, 18.49], [-3.31, 4.67, 18.49], [-6.65, 7.03, 18.49], [-3.18, 7.03, 18.63], [-5.14, 9.38, 20.0], [-1.51, 4.48, 20.01], [-1.78, 0.17, 20.29], [-4.83, 4.68, 20.3], [-0.15, 7.04, 21.67], [-3.32, 7.03, 21.81], [-6.64, 4.68, 21.81], [-6.66, 9.39, 21.81], [-3.32, 2.34, 21.82], [-6.49, 2.33, 21.96], [-1.81, 4.69, 23.33], [-4.86, 9.19, 23.33], [-5.13, 4.89, 23.62], [-1.53, 9.4, 23.62], [-3.46, 2.35, 25.05], [-6.66, 2.35, 25.12], [-3.35, 9.39, 25.13], [-3.33, 4.71, 25.13], [-6.69, 7.03, 25.11], [-3.15, 7.06, 25.22], [-5.26, 9.29, 26.48], [-1.51, 4.59, 26.6], [-1.85, 0.15, 27.07], [-4.86, 4.86, 26.98], [-0.26, 7.13, 28.47], [-3.29, 6.93, 28.39], [-6.67, 4.74, 28.45], [-6.58, 0.06, 28.35], [-3.34, 2.35, 28.48], [-6.36, 2.39, 28.29], [-1.9, 4.54, 29.78], [-4.65, 9.22, 29.58], [-8.92, 9.37, 7.32], [-11.0, 4.64, 7.32], [-6.71, 6.98, 8.47], [-9.93, 6.98, 8.69], [-12.98, 4.64, 8.51], [-0.29, 9.33, 8.51], [-9.95, 2.27, 8.67], [-13.18, 2.27, 8.54], [-8.37, 4.6, 9.94], [-11.53, 9.24, 9.94], [-11.73, 4.78, 10.43], [-8.16, 9.37, 10.43], [-10.07, 2.29, 11.75], [-13.26, 2.29, 11.85], [-9.99, 9.36, 11.88], [-9.92, 4.64, 11.88], [-13.28, 7.01, 11.86], [-9.82, 7.0, 11.94], [-11.77, 9.36, 13.36], [-8.14, 4.45, 13.36], [-8.41, 0.15, 13.65], [-11.46, 4.66, 13.65], [-6.78, 7.01, 15.02], [-9.95, 7.01, 15.16], [-13.27, 4.66, 15.17], [-13.29, 9.37, 15.17], [-9.95, 2.32, 15.17], [-13.12, 2.31, 15.31], [-8.44, 4.67, 16.68], [-11.49, 9.17, 16.68], [-11.76, 4.87, 16.97], [-8.16, 9.37, 16.97], [-10.1, 2.32, 18.34], [-13.27, 2.31, 18.48], [-9.97, 9.38, 18.49], [-9.96, 4.67, 18.49], [-13.29, 7.03, 18.49], [-9.82, 7.03, 18.63], [-11.79, 9.38, 20.0], [-8.16, 4.48, 20.01], [-8.43, 0.17, 20.29], [-11.48, 4.68, 20.3], [-6.8, 7.04, 21.67], [-9.97, 7.03, 21.81], [-13.29, 4.68, 21.81], [-13.31, 9.39, 21.81], [-9.96, 2.34, 21.82], [-13.14, 2.33, 21.96], [-8.46, 4.69, 23.33], [-11.51, 9.19, 23.33], [-11.78, 4.89, 23.62], [-8.18, 9.4, 23.62], [-10.09, 2.35, 25.04], [-13.3, 2.35, 25.11], [-9.99, 9.4, 25.13], [-9.98, 4.71, 25.13], [-0.03, 7.04, 25.1], [-9.83, 7.06, 25.23], [-11.9, 9.35, 26.49], [-8.17, 4.61, 26.63], [-8.5, 0.16, 27.06], [-11.52, 4.79, 26.96], [-6.93, 7.14, 28.51], [-9.95, 6.91, 28.4], [-0.03, 4.72, 28.41], [-13.19, 0.04, 28.32], [-10.01, 2.34, 28.48], [-13.08, 2.36, 28.4], [-8.49, 4.43, 29.86], [-11.33, 9.21, 29.62], [-2.5, 3.57, 40.68], [-2.9, 5.51, 37.89], [-1.09, 6.12, 35.32], [-2.7, 7.33, 31.73], [-0.07, 1.0, 40.68], [-0.47, 2.94, 37.89], [-11.54, 3.22, 35.15], [-0.94, 4.11, 32.99], [-1.3, 6.99, 40.68], [-1.7, 8.93, 37.89], [-13.08, 0.25, 34.71], [-1.4, 0.87, 31.13], [-9.74, 1.86, 40.68], [-10.14, 3.8, 37.89], [-8.14, 3.95, 33.48], [-11.71, 4.95, 30.6], [-10.97, 7.85, 40.68], [-11.34, 0.38, 37.89], [-9.32, 0.34, 34.44], [-11.04, 2.15, 31.92], [-12.17, 4.43, 40.68], [-12.57, 6.37, 37.89], [-10.99, 6.24, 34.47], [-12.93, 7.66, 32.41], [-6.12, 2.72, 40.68], [-6.52, 4.65, 37.89], [-4.43, 5.1, 34.41], [-5.27, 4.96, 30.73], [-7.35, 8.7, 40.68], [-7.72, 1.23, 37.89], [-6.16, 1.81, 34.85], [-7.85, 0.82, 30.88], [-8.55, 5.28, 40.68], [-8.94, 7.22, 37.89], [-7.31, 6.87, 35.09], [-9.27, 7.32, 31.75], [-3.7, 0.15, 40.68], [-4.09, 2.09, 37.89], [-2.42, 2.33, 35.06], [-4.36, 2.17, 31.91], [-4.92, 6.14, 40.68], [-5.32, 8.08, 37.89], [-3.45, 8.75, 34.6], [-6.19, 8.12, 32.56]], "relaxed_positions_A": [[-2.27, 9.37, 7.32], [-4.35, 4.64, 7.32], [-0.07, 6.98, 8.47], [-3.28, 6.98, 8.69], [-6.33, 4.64, 8.51], [-6.94, 9.33, 8.51], [-3.31, 2.27, 8.67], [-6.54, 2.27, 8.54], [-1.73, 4.6, 9.94], [-4.88, 9.24, 9.94], [-5.09, 4.78, 10.43], [-1.52, 9.37, 10.43], [-3.43, 2.29, 11.75], [-6.61, 2.29, 11.85], [-3.34, 9.36, 11.88], [-3.27, 4.64, 11.88], [-6.63, 7.01, 11.86], [-3.18, 7.0, 11.94], [-5.12, 9.36, 13.36], [-1.49, 4.45, 13.36], [-1.77, 0.15, 13.65], [-4.82, 4.66, 13.65], [-0.13, 7.01, 15.02], [-3.31, 7.01, 15.16], [-6.63, 4.66, 15.17], [-6.64, 9.37, 15.17], [-3.3, 2.32, 15.17], [-6.47, 2.31, 15.31], [-1.79, 4.67, 16.68], [-4.84, 9.17, 16.68], [-5.11, 4.87, 16.97], [-1.52, 9.37, 16.97], [-3.45, 2.32, 18.34], [-6.62, 2.31, 18.48], [-3.33, 9.38, 18.49], [-3.31, 4.67, 18.49], [-6.65, 7.03, 18.49], [-3.18, 7.03, 18.63], [-5.14, 9.38, 20.0], [-1.51, 4.48, 20.01], [-1.78, 0.17, 20.29], [-4.83, 4.68, 20.3], [-0.15, 7.04, 21.67], [-3.32, 7.03, 21.81], [-6.64, 4.68, 21.81], [-6.66, 9.39, 21.81], [-3.32, 2.34, 21.82], [-6.49, 2.33, 21.96], [-1.81, 4.69, 23.33], [-4.86, 9.19, 23.33], [-5.13, 4.89, 23.62], [-1.53, 9.4, 23.62], [-3.46, 2.35, 25.06], [-6.67, 2.37, 25.14], [-3.36, 9.38, 25.13], [-3.34, 4.72, 25.12], [-6.69, 7.04, 25.15], [-3.19, 7.05, 25.22], [-5.25, 9.35, 26.52], [-1.52, 4.58, 26.6], [-1.83, 0.1, 27.03], [-4.88, 4.86, 27.0], [-0.31, 7.12, 28.51], [-3.34, 6.93, 28.44], [-6.68, 4.77, 28.55], [-6.57, 0.11, 28.42], [-3.34, 2.34, 28.29], [-6.34, 2.42, 28.37], [-2.05, 4.43, 29.77], [-4.55, 9.34, 29.61], [-8.92, 9.37, 7.32], [-11.0, 4.64, 7.32], [-6.71, 6.98, 8.47], [-9.93, 6.98, 8.69], [-12.98, 4.64, 8.51], [-0.29, 9.33, 8.51], [-9.95, 2.27, 8.67], [-13.18, 2.27, 8.54], [-8.37, 4.6, 9.94], [-11.53, 9.24, 9.94], [-11.73, 4.78, 10.43], [-8.16, 9.37, 10.43], [-10.07, 2.29, 11.75], [-13.26, 2.29, 11.85], [-9.99, 9.36, 11.88], [-9.92, 4.64, 11.88], [-13.28, 7.01, 11.86], [-9.82, 7.0, 11.94], [-11.77, 9.36, 13.36], [-8.14, 4.45, 13.36], [-8.41, 0.15, 13.65], [-11.46, 4.66, 13.65], [-6.78, 7.01, 15.02], [-9.95, 7.01, 15.16], [-13.27, 4.66, 15.17], [-13.29, 9.37, 15.17], [-9.95, 2.32, 15.17], [-13.12, 2.31, 15.31], [-8.44, 4.67, 16.68], [-11.49, 9.17, 16.68], [-11.76, 4.87, 16.97], [-8.16, 9.37, 16.97], [-10.1, 2.32, 18.34], [-13.27, 2.31, 18.48], [-9.97, 9.38, 18.49], [-9.96, 4.67, 18.49], [-13.29, 7.03, 18.49], [-9.82, 7.03, 18.63], [-11.79, 9.38, 20.0], [-8.16, 4.48, 20.01], [-8.43, 0.17, 20.29], [-11.48, 4.68, 20.3], [-6.8, 7.04, 21.67], [-9.97, 7.03, 21.81], [-13.29, 4.68, 21.81], [-13.31, 9.39, 21.81], [-9.96, 2.34, 21.82], [-13.14, 2.33, 21.96], [-8.46, 4.69, 23.33], [-11.51, 9.19, 23.33], [-11.78, 4.89, 23.62], [-8.18, 9.4, 23.62], [-10.08, 2.35, 25.03], [-13.29, 2.36, 25.11], [-9.98, 9.39, 25.13], [-9.98, 4.71, 25.15], [-0.04, 7.03, 25.12], [-9.83, 7.05, 25.25], [-11.89, 9.36, 26.48], [-8.18, 4.62, 26.68], [-8.48, 0.19, 27.06], [-11.55, 4.75, 26.94], [-6.91, 7.18, 28.54], [-9.98, 6.86, 28.52], [-0.05, 4.68, 28.45], [-13.17, -0.02, 28.27], [-10.05, 2.3, 28.46], [-13.18, 2.28, 28.46], [-8.57, 4.34, 29.91], [-11.39, 9.22, 29.66], [-2.66, 4.27, 40.74], [-3.05, 6.2, 37.95], [-1.11, 6.16, 35.29], [-2.74, 7.16, 31.63], [-0.23, 1.7, 40.74], [-0.63, 3.64, 37.95], [-11.73, 3.15, 35.25], [-0.86, 4.22, 32.9], [-1.46, 7.69, 40.74], [-1.86, 9.63, 37.95], [-12.97, 0.05, 34.96], [-1.23, 1.0, 31.73], [-9.9, 2.55, 40.74], [-10.3, 4.49, 37.95], [-8.15, 3.89, 33.72], [-11.84, 4.97, 30.4], [-11.13, 8.54, 40.74], [-11.49, 1.07, 37.95], [-9.25, 0.38, 34.49], [-11.1, 2.04, 32.16], [-12.32, 5.12, 40.74], [-12.72, 7.06, 37.95], [-10.87, 6.24, 34.7], [-12.82, 7.61, 32.46], [-6.28, 3.41, 40.74], [-6.68, 5.35, 37.95], [-4.41, 5.06, 34.44], [-5.5, 5.16, 30.82], [-7.51, 9.4, 40.74], [-7.87, 1.93, 37.95], [-5.91, 1.55, 35.17], [-7.86, 0.81, 30.87], [-8.7, 5.98, 40.74], [-9.1, 7.92, 37.95], [-7.27, 7.08, 35.18], [-9.24, 7.2, 31.81], [-3.85, 0.84, 40.74], [-4.25, 2.78, 37.95], [-2.26, 2.42, 35.2], [-4.49, 2.18, 32.19], [-5.08, 6.83, 40.74], [-5.48, 8.77, 37.95], [-3.36, 8.71, 34.71], [-5.98, 8.27, 32.61]], "largest_force_eV_per_A": 0.056}, "notes_on_the_results": {"warnings": ["Ca₃GeO's bare levels, and so the dipole, are those of its partly filled plane, and may be far from a real surface's. So may the line-up, where the crystals hardly bond.", "The joined cell has rearranged, moving an atom of Pm in Pm by 2.1 Å, and another search could end elsewhere.", "The crystals have begun to react or mix, and the values include that. These atoms have lost at least half of their shortest bonds to their own crystal, and are bonded to the other: 1 Pm of Pm (from Pm to O).", "In the joined cell, through much of the slab of Pm, some distances between neighbours have changed by about 0.5 Å beyond any strain, so it may no longer have the structure that is named."]}, "run_times": ["structure search with the learned potential PET-MAD and D3 (184 atoms): 495 s on 16 vCPUs (AMD EPYC).", "r²SCAN+rVV10 potentials and edges of a bulk crystal in our DFT code (10 atoms): 11 s on 16 vCPUs (AMD EPYC).", "HSE06 band edges of a bulk crystal in our DFT code (10 atoms): 8 s on 16 vCPUs (AMD EPYC).", "r²SCAN+rVV10 relaxation of a slab in our DFT code, 4 runs (184 atoms): 1,012 to 3,783 s each on 16 vCPUs (AMD EPYC).", "r²SCAN+rVV10 single point of a slab in our DFT code, 2 runs (184 atoms): 576 to 888 s each on 60 vCPUs (AMD EPYC, Intel Xeon).", "r²SCAN+rVV10 relaxation of a slab in our DFT code, 2 runs (140 atoms): 1,040 to 1,051 s each on 16 vCPUs (AMD EPYC).", "r²SCAN+rVV10 single point of a slab in our DFT code, 2 runs (140 atoms): 448 to 1,003 s each on 60 vCPUs (AMD EPYC, Intel Xeon).", "r²SCAN+rVV10 relaxation of a slab in our DFT code, 2 runs (44 atoms): 310 to 667 s each on 16 vCPUs (AMD EPYC, Intel Xeon).", "r²SCAN+rVV10 single point of a slab in our DFT code (44 atoms): 441 s on 16 vCPUs (Intel Xeon)."]}